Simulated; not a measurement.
{"property": "nucleation of a metal on a surface: a small cluster, flat against heaped", "metal": "Cu", "atoms": 3, "substrate": "bare α-MoO₃(010)", "series": ["Cu clusters on bare α-MoO₃(010), by the number of atoms", "Clusters of 3 atoms on bare α-MoO₃(010), by the metal", "Clusters of 3 Cu atoms, by the substrate"], "slab": "The slab was cut from the bulk crystal, with one double layer of octahedra, of which the lower Mo and two in three of their O are held. Its cell has 72 atoms. The face's indices are those of the setting Pbnm. The slab is one sheet. A metal can give electrons to this oxide's low empty band. Its energies would then depend more on the cell, the k-mesh and any self-trapping, which weren't tested here.", "method": "Plane-wave PAW DFT, with a dipole correction, a 2×2 k-mesh shifted off Γ and 0.03 eV of Gaussian smearing, from which the energies are extrapolated to none. r²SCAN+rVV10 (cutoff 570 eV) chose the structures. PBEsol (510 eV) and rev-vdW-DF2 (510 eV) relaxed those again wherever they give a value, with no wider search. All are on r²SCAN+rVV10's lattice. In the DFT code each final energy had a search for lower electronic states with collinear spins, which doesn't try every magnetic order. There is no spin–orbit, zero-point or thermal term, and no vibrations were calculated. The free atom is in each method's lowest state, which needn't be the real atom's.", "search": "The learned potentials PET-MAD-S v1.6.0 and PET-OMat-S v1.0.0 (with D3) and a third one relaxed 370 random, grown and altered starts, and any that split or came within 4.3 Å of its periodic image was dropped. r²SCAN+rVV10 at 450 eV on a 1×1 k-mesh shifted off Γ began to relax 17 of their low structures, and went on with 8, of which 3 had the full settings. A potential also chose some of the relaxations' steps, but every structure here ends on DFT's own forces (at most 0.06 eV/Å, or 0.08 in the other relaxed methods).", "definitions": "A cluster is heaped if an atom sits on top of others, or stands over 1.2 Å above one and clearly further from the slab, so an upright one counts. Any other is called flat, and can be tilted, puckered or even three-dimensional. Either may be a saddle. One under which a bond of the slab has parted counts apart, as reacted. Reactions, alloying and defects weren't searched for. But for their difference, the energies are of the lower of flat and heaped, and a positive binding is a gain.", "known_errors": "This method missed our own marks against measurements. In r²SCAN+rVV10, dimers' binding on metals had a median error of 47% (0.09 eV; always guessing the measured median gives 34%), too strong in 6 of 14, with the right sign in 10 of 11 changes over 0.1 eV. Lone atoms' binding, nearly all on metals, had a median error of 26% (0.53 eV; always guessing the measured median gives 15%), too strong in 21 of 26, with the right sign in 48 of 62 changes over 0.1 eV. Whether the flat cluster of six is the lower gave the observed wetting in 50 of 59 pairs, and wrongly said 'wets' in 9 and 'does not wet' in 0, while guessing that metals alone are wetted gets 50. No nitride, silica or passivated face was among these. A search of twice the effort from another seed, on 25 random pairs of this sort, ended over 0.1 eV lower for 8 of 129 structures and as much higher for 1 (by at most 1.2 eV, or 11% of that one's binding against free atoms). It found 6 forms that the first hadn't, and missed 3. With a denser mesh (and a metal one layer thicker) or a wider sheet, the binding per atom of 12 clusters of four against free atoms moved by at most 0.09 eV (2%). Heaped less flat moved by at most 0.11 eV (10% of its mean size), but for one case whose new search missed the lowest heap, by 2.0 eV.", "doubts": ["Some of these results are doubtful; see the notes after them."], "energies_eV": {"heaped less flat, for the whole cluster (positive if flat is lower)": {"r²SCAN+rVV10": 0.5, "PBEsol": 0.25, "rev-vdW-DF2": 0.14}, "binding per atom, against lone adatoms": {"r²SCAN+rVV10": 0.03, "PBEsol": -0.04, "rev-vdW-DF2": -0.1}, "binding of the last atom, against a lone adatom": {"r²SCAN+rVV10": -0.14, "PBEsol": -0.4, "rev-vdW-DF2": -0.45}, "energy per atom over the bulk metal": {"r²SCAN+rVV10": 1.07, "PBEsol": 1.12, "rev-vdW-DF2": 0.99}, "binding per atom, against free atoms": {"r²SCAN+rVV10": 3.06, "PBEsol": 2.96, "rev-vdW-DF2": 2.61}}, "agreement_on_the_sign": {"heaped less flat, for the whole cluster (positive if flat is lower)": "all 3 methods agree", "binding per atom, against lone adatoms": "too close to tell, as a value is within 0.04 eV of zero"}, "structures_in_r²SCAN+rVV10": {"surface_cell_ang": [[11.04, 0.0], [0.0, 11.71]], "flat": {"shape": "planar", "raised_atoms": 0, "distances_between_neighbours_ang": [2.66, 2.66], "each_atom's_nearest_in_the_slab_ang": ["O 1.82, O 1.87", "O 1.82, O 1.84", "O 1.82, O 1.84"], "heights_over_the_clean_slab's_highest_atom_but_H_ang": [0.53, 0.47, 0.47], "largest_move_of_a_slab_atom_but_H_ang": 0.48, "bader_charge_e": 2.19, "atoms'_Hirshfeld_moments_muB": [0.0, 0.0, 0.0], "moment_of_the_cell_muB": 1.0, "highest_filled_and_lowest_empty_level_on_the_mesh_from_the_vacuum_eV": [-5.75, -5.38], "binding_within_the_cluster_lifted_off_and_frozen_eV": 2.86, "binding_of_that_frozen_cluster_to_the_slab_eV": 6.34, "distance_to_its_periodic_image_ang": 7.4, "atoms_from_its_middle_ang": ["Cu 0.00 -1.29 0.04", "Cu 1.83 0.64 -0.02", "Cu -1.83 0.64 -0.02"], "nearest_slab_atoms_ang": ["O 3.61 0.75 -0.37", "O -3.61 0.75 -0.37", "O 0.00 -3.03 -0.48", "O 0.00 0.57 -0.21", "O 0.00 -1.15 -2.38", "O 1.93 0.71 -2.79", "O -1.94 0.71 -2.79", "Mo 3.68 0.90 -2.12", "Mo -3.69 0.91 -2.12", "Mo 0.00 0.65 -2.36", "Mo 0.00 -3.38 -2.19"]}, "heaped": {"shape": "planar", "raised_atoms": 1, "distances_between_neighbours_ang": [2.28, 2.29, 2.4], "each_atom's_nearest_in_the_slab_ang": ["O 1.93, O 1.93", "O 1.93, O 1.94", "O 3.79"], "heights_over_the_clean_slab's_highest_atom_but_H_ang": [0.95, 0.99, 2.92], "largest_move_of_a_slab_atom_but_H_ang": 0.37, "bader_charge_e": 1.2, "atoms'_Hirshfeld_moments_muB": [0.0, 0.0, 0.0], "moment_of_the_cell_muB": 1.0, "highest_filled_and_lowest_empty_level_on_the_mesh_from_the_vacuum_eV": [-5.45, -5.22], "binding_within_the_cluster_lifted_off_and_frozen_eV": 3.96, "binding_of_that_frozen_cluster_to_the_slab_eV": 4.73, "distance_to_its_periodic_image_ang": 9.3, "atoms_from_its_middle_ang": ["Cu 0.02 1.19 -0.67", "Cu 0.02 -1.21 -0.63", "Cu -0.04 0.02 1.30"], "nearest_slab_atoms_ang": ["O 1.50 1.94 -1.65", "O -1.46 1.95 -1.65", "O 1.52 -1.91 -1.63", "O -1.48 -1.90 -1.64", "Mo -1.80 -1.77 -3.33", "Mo 1.84 -1.79 -3.32", "O 0.01 1.92 -3.92", "Mo 1.84 2.12 -3.33", "Mo -1.80 2.14 -3.33", "O 0.01 -2.00 -3.91"]}}, "lone_adatom": {"binding_against_the_free_atom_eV": {"r²SCAN+rVV10": 3.03, "PBEsol": 3.0, "rev-vdW-DF2": 2.71}, "in_r²SCAN+rVV10": {"each_atom's_nearest_in_the_slab_ang": ["O 1.82, O 1.84"], "heights_over_the_clean_slab's_highest_atom_but_H_ang": [0.73], "largest_move_of_a_slab_atom_but_H_ang": 0.28, "bader_charge_e": 0.87, "atoms'_Hirshfeld_moments_muB": [0.0], "moment_of_the_cell_muB": 1.0, "highest_filled_and_lowest_empty_level_on_the_mesh_from_the_vacuum_eV": [-6.0, -5.76]}}, "free_atom's_unpaired_electrons": {"r²SCAN+rVV10": 1.0, "PBEsol": 1.0, "rev-vdW-DF2": 1.0, "HSE06+D3(BJ)": 1.0}, "bulk_metal_cohesive_energy_eV": {"r²SCAN+rVV10": 4.14, "PBEsol": 4.08, "rev-vdW-DF2": 3.6}, "clean_slab_in_r²SCAN+rVV10": {"band_edges_from_the_vacuum_on_a_2x2_mesh_through_Gamma_eV": [-8.91, -6.58]}, "other_runs": "Those of the lone adatom, the clean slab and the other references are in this pair's record of two atoms, and each smaller cluster's in its own.", "notes_on_the_results": {"doubts": ["Under the flat cluster of 2, a slab atom over 4.5 Å away moved by 0.5 Å, so its energy may include a change of the surface itself.", "Under the flat cluster, a slab atom over 4.5 Å away moved by 0.4 Å, so its energy may include a change of the surface itself.", "The program questioned the state or energy of the lone adatom in r²SCAN+rVV10 (unconfirmed_state), the lone adatom in HSE06+D3(BJ) (dispersion_reference_change, gap_may_close, unconfirmed_state), the flat cluster of 2 in HSE06+D3(BJ) (dispersion_reference_change, gap_may_close), the heaped cluster in PBEsol (unconfirmed_state) and the clean slab in HSE06+D3(BJ) (dispersion_reference_change)."]}, "run_times": ["relaxations with a learned potential, and not DFT, 4 runs (75 atoms): 1 to 13 s each on one shared H100.", "search for a cluster's structures on the learned potential PET-MAD-S v1.6.0 (75 atoms): 495 s on 8 vCPUs (Intel Xeon).", "search for a cluster's structures on the learned potential PET-OMat-S v1.0.0 (75 atoms): 247 s on 8 vCPUs (Intel Xeon).", "r²SCAN+rVV10 points of a first look at a cluster, in the DFT code, 9 runs (75 atoms): 138 to 261 s each on 8 vCPUs (AMD EPYC 9755, Intel Xeon).", "r²SCAN+rVV10 points of a first look at a cluster (first steps chosen on PET-MAD-S v1.6.0, corrected to them), in the DFT code, 3 runs (75 atoms): 214 to 229 s each on 8 vCPUs (AMD EPYC 9755, Intel Xeon).", "r²SCAN+rVV10 points of a first look at a cluster (first steps chosen on PET-OMat-S v1.0.0, corrected to them), in the DFT code, 5 runs (75 atoms): 150 to 524 s each on 8 vCPUs (AMD EPYC 9755, Intel Xeon).", "r²SCAN+rVV10 points that relax a cluster (first steps chosen on PET-MAD-S v1.6.0, corrected to them), in the DFT code, 2 runs (75 atoms): 840 to 1,210 s each on 8 vCPUs (AMD EPYC 9755, Intel Xeon).", "r²SCAN+rVV10 points that relax a cluster (first steps chosen on PET-OMat-S v1.0.0, corrected to them), in the DFT code, 5 runs (75 atoms): 431 to 1,277 s each on 8 vCPUs (AMD EPYC 9755, Intel Xeon).", "r²SCAN+rVV10 points that relax a cluster, in the DFT code (75 atoms): 635 s on 8 vCPUs (AMD EPYC 9755).", "r²SCAN+rVV10 points that relax a cluster, with the search for lower states (first steps chosen on PET-OMat-S v1.0.0, corrected to them), in the DFT code, 2 runs (75 atoms): 852 to 1,121 s each on 16 vCPUs (AMD EPYC, Intel Xeon).", "r²SCAN+rVV10 points that relax a cluster, with the search for lower states (first steps chosen on PET-MAD-S v1.6.0, corrected to them), in the DFT code (75 atoms): 717 s on 16 vCPUs (Intel Xeon 6975P-C).", "PBEsol points that relax a cluster, with the search for lower states (first steps chosen on PET-OMat-S v1.0.0, corrected to them), in the DFT code (75 atoms): 433 s on 16 vCPUs (Intel Xeon).", "rev-vdW-DF2 points that relax a cluster, with the search for lower states (first steps chosen on PET-OMat-S v1.0.0, corrected to them), in the DFT code (75 atoms): 542 s on 16 vCPUs (Intel Xeon).", "r²SCAN+rVV10 single points of a cluster lifted off its slab, with the search for lower states, in the DFT code, 2 runs (3 atoms): 81 to 85 s each on 8 vCPUs (AMD EPYC, AMD EPYC 9755).", "PBEsol points that relax a cluster, with the search for lower states (first steps chosen on PET-MAD-S v1.6.0, corrected to them), in the DFT code (75 atoms): 659 s on 16 vCPUs (Intel Xeon).", "rev-vdW-DF2 points that relax a cluster, with the search for lower states (first steps chosen on PET-MAD-S v1.6.0, corrected to them), in the DFT code (75 atoms): 384 s on 16 vCPUs (Intel Xeon)."]}